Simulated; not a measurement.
{"material": "P-6m2 TaN(10-11) on Pnma GeS(100)", "family": "metals on semiconductors and insulators", "design": {"substrate": "GeS", "film": "TaN P-6m2", "fit": 1}, "method": "One abrupt interface between two stoichiometric slabs in vacuum, at 0 K, with the film strained to the substrate. Indices are on the axes of each space group's standard setting. Each crystal was relaxed beforehand in r²SCAN+rVV10 in VASP. The learned potential PET-MAD ranked its faces and endings, and with D3 chose the arrangement, and but for magnetic metals and some other magnets set the film's thinning and inner displacements and each slab's far face, which DFT holds as they are. r²SCAN+rVV10 in our DFT code (PAW, 480 eV, dipole correction) relaxed up to 6 Å on each side of the interface, and the same atoms of each slab alone, for up to three pairs of endings. The values are those of the pair with the highest work of separation less the cost of its two cuts, which is the potential's less what the bare slabs gain in DFT. Band edges are those of the unstrained bulk crystals in HSE06, plus any spin–orbit shift from r²SCAN in VASP, lined up by the atoms' potentials in each slab's middle, and followed to the interface along any field there.", "check_against_measurements": {"summary": "The barriers were compared with published measurements on 249 pairs, whatever face was measured and with a pair's two barriers related by its measured gap, and were 0.45 eV off for electrons and 0.53 for holes (root mean square), with the largest misses on wide gaps. Their differences between two substrates under one metal beat predicting none, though for electrons only narrowly without the gaps of over 5 eV, but those between two metals on one substrate didn't: they were 0.44 eV off against 0.38, though 70% of those measured at 0.2 eV or more had the right sign. The works were compared with those of 62 pairs, mostly from liquid drops on ceramics or glass and then raised by 28% (the median by which the solid metals' calculated surface energies exceed their liquids' measured surface tensions), and were 0.76 J/m² too high on average, most of all on nitrides, SiC and diamond, and their differences were worse than predicting none (1.04 against 0.54 J/m²). The dipole is unchecked. Where two metals' barriers were calculated to differ by 0.65 eV or more, the measured difference was typically a third of that, so a ranking of metals is the calculation's, and may not hold in real contacts. The 25 electron barriers that were calculated at 0.6 eV or less, with 1.5 eV or more for holes, were 0.5 eV too low on average. About a fifth of the library was added after this comparison: most of its magnets, ordered alloys and semimetals, every crystal of over 24 atoms, and those with Pr, Nd or a noble gas. Eleven electron barriers with those metals, seven of them Cr's, were then 0.77 eV off, or 0.43 without Cr on BN, which was 2.2 eV too low. Three more were stopped unfinished.", "properties": {"electron barrier": {"bar": "missed, with an error in a change of substrate of 0.63 eV, against a bar of 0.40 and 1.31 for predicting no change", "least_change_taken_as_resolved": "0.65 eV"}, "hole barrier": {"bar": "missed, with an error in a change of substrate of 0.80 eV, against a bar of 0.40 and 1.71 for predicting no change", "least_change_taken_as_resolved": "0.8 eV"}}, "failed": {"a barrier's change between two metals on one substrate": "an error of 0.44 eV, against a bar of 0.40 and 0.38 for predicting no change", "work of separation": "an error in a change of 1.04 J/m², against a bar of 0.45 and 0.54 for predicting no change"}}, "known_limit": "Against measurements of liquid metals on crystals with a gap, this method's works of separation did worse than predicting no change. They are those of ideal, clean faces, and can be many times the measured ones, above all on diamond, SiC and nitrides.", "warnings": ["Nothing tests how far the two crystals would react in time, or whether this interface could be grown. Other faces, endings or oxygen contents can give very different values."], "caution": "Some of these results are doubtful; see the notes after them.", "substrate": {"formula": "GeS", "space_group": "Pnma", "lattice_lengths_A": [10.519, 3.602, 4.409], "face": "(100)", "cells_in_the_ending": 1, "outer_planes_before_relaxing": "GeS, GeS at 2.5 Å", "on_the_relaxed_bare_face": "each element's outermost atom lies at a depth of 0.0 Å for Ge and 0.3 Å for S", "hse06_gap_eV": 1.69, "r2scan_rvv10_gap_without_spin_orbit_coupling_eV": 1.3, "spin_orbit_coupling_included": true, "bare_ionisation_energy_eV": 5.16, "bare_electron_affinity_eV": 3.47}, "film": {"formula": "TaN", "space_group": "P-6m2", "lattice_lengths_A": [2.931, 2.931, 2.881], "face": "(10-11)", "cells_in_the_ending": 1, "outer_planes_before_relaxing": "Ta, N at 0.3 Å, Ta at 1.9 Å, N at 2.2 Å", "on_the_relaxed_bare_face": "each element's outermost atom lies at a depth of 0.0 Å for Ta and 0.3 Å for N", "note": "The lattice lengths are the unstrained crystal's, and the bare levels the strained film's.", "bare_work_function_eV": 4.2}, "fit": "7 cells of TaN(10-11) on 5 of GeS(100), with [1-543] along [02-1], in 79.4 Å² and 198 atoms; the film is strained by +2.2% and −1.4% in the plane and +0.0% along its normal", "values": {"electron_barrier_eV": 0.2, "hole_barrier_eV": 1.49, "work_of_separation_J_per_m2": 2.7, "shortest_distance_across_A": 2.41, "interface_dipole_eV": 0.54}, "standard_errors": {"electron_barrier_eV": 0.2, "hole_barrier_eV": 0.2, "interface_dipole_eV": 0.2}, "definitions": {"electron_barrier_eV": "The substrate's conduction edge less the Fermi level.", "hole_barrier_eV": "The Fermi level less the substrate's valence edge.", "work_of_separation_J_per_m2": "The energy to part the interface into two relaxed slabs, with the film still strained.", "shortest_distance_across_A": "The shortest distance between an atom of the substrate and one of the film.", "interface_dipole_eV": "How far joining raises the film's levels against the substrate's, from where a common vacuum level puts them.", "standard_errors": "Rough allowances for tied endings, a field in a slab, charge in r²SCAN's bands or a semimetal's gap on the k-mesh. They aren't statistical, and leave out the method's own error."}, "search": ["the learned potential PET-MAD, with D3's dispersion, relaxed 32 placings, and has a work of separation of 2.56 J/m² for this one", "GeS ends, before relaxing and in one cell of its face, in GeS, GeS at 2.5 Å", "TaN ends, before relaxing and in one cell of its face, in Ta, N at 0.3 Å, Ta at 1.9 Å, N at 2.2 Å"], "other_endings": [], "bonding": "shortest distance across 2.41 Å (Ta–S, the film's atom first); contacts within 1.17 times their covalent radii and 0.7 Å of both atoms' shortest: Ta–S 12.6 per nm² at 2.41–2.91 Å, Ta–Ge 11.3 per nm² at 2.63–2.96 Å", "structure": {"cell_A": [[-7.204, 4.409, 0.0], [-3.602, -8.819, 0.0], [0.0, 0.0, 50.4]], "symbols": "Ge S S Ge Ge S S Ge Ge S S Ge Ge S S Ge Ge S S Ge Ge S S Ge Ge S S Ge Ge S S Ge Ge S S Ge Ge S S Ge Ge S S Ge Ge S S Ge Ge S S Ge Ge S S Ge Ge S S Ge Ge S S Ge Ge S S Ge Ge S S Ge Ge S S Ge Ge S S Ge Ge S S Ge Ge S S Ge Ge S S Ge Ge S S Ge Ge S S Ge N Ta N Ta N Ta N Ta N Ta N Ta N Ta N Ta N Ta N Ta N Ta N Ta N Ta N Ta N Ta N Ta N Ta N Ta N Ta N Ta N Ta N Ta N Ta N Ta N Ta N Ta N Ta N Ta N Ta N Ta N Ta N Ta N Ta N Ta N Ta N Ta N Ta N Ta N Ta N Ta N Ta N Ta N Ta N Ta N Ta N Ta N Ta N Ta N Ta", "substrate_atoms": 100, "positions_from_the_learned_potential_A": [[-4.5, -1.76, 6.53], [-6.3, -0.16, 6.84], [-4.5, -2.35, 8.87], [-6.3, -3.95, 9.17], [-4.5, -0.58, 11.89], [-6.3, -2.17, 12.19], [-4.5, -4.38, 14.26], [-6.3, -2.78, 14.55], [-4.5, -1.63, 17.15], [-6.3, -0.03, 17.45], [-4.5, -2.24, 19.52], [-6.3, -3.83, 19.81], [-4.5, -0.58, 22.41], [-6.3, -2.17, 22.71], [-4.5, -4.38, 24.78], [-6.3, -2.78, 25.07], [-4.51, -1.67, 28.01], [-6.42, -0.11, 27.85], [-4.43, -1.93, 30.44], [-6.68, -4.93, 30.29], [-4.5, 2.65, 6.53], [-9.9, -4.57, 6.84], [-4.5, 2.06, 8.87], [-6.3, 0.46, 9.17], [-8.1, -4.99, 11.89], [-6.3, 2.24, 12.19], [-4.5, 0.03, 14.26], [-6.3, 1.63, 14.55], [-8.1, -6.03, 17.15], [-9.91, -4.44, 17.45], [-4.5, 2.17, 19.52], [-6.3, 0.58, 19.81], [-8.1, -4.99, 22.41], [-6.3, 2.24, 22.71], [-4.5, 0.03, 24.78], [-6.3, 1.63, 25.07], [-8.15, -5.8, 27.06], [-9.89, -4.46, 27.92], [-5.05, 1.43, 30.29], [-7.09, 0.57, 30.0], [-0.9, -1.76, 6.53], [-2.7, -0.16, 6.84], [-8.1, 2.06, 8.87], [-2.7, -3.95, 9.17], [-0.9, -0.58, 11.89], [-2.7, -2.17, 12.19], [-8.1, 0.03, 14.26], [-2.7, -2.78, 14.55], [-0.9, -1.63, 17.15], [-2.7, -0.03, 17.45], [-8.1, 2.17, 19.52], [-2.7, -3.83, 19.81], [-0.9, -0.58, 22.41], [-2.7, -2.17, 22.71], [-8.1, 0.03, 24.78], [-2.7, -2.78, 25.07], [-1.07, -1.5, 27.5], [-2.84, 0.15, 27.8], [-1.14, -1.77, 29.93], [-3.22, -4.34, 30.61], [-4.5, -6.17, 6.53], [-6.3, -4.57, 6.84], [-4.5, -6.76, 8.87], [-2.7, 0.46, 9.17], [-4.5, -4.99, 11.89], [-6.3, -6.58, 12.19], [-0.9, 0.03, 14.26], [-2.7, 1.63, 14.55], [-4.5, -6.03, 17.15], [-6.3, -4.44, 17.45], [-4.5, -6.64, 19.52], [-2.7, 0.58, 19.81], [-4.5, -4.99, 22.41], [-6.3, -6.58, 22.71], [-0.9, 0.03, 24.78], [-2.7, 1.63, 25.07], [-4.43, -5.91, 27.4], [-6.2, -4.42, 28.05], [-4.37, -7.05, 30.23], [-2.38, 0.23, 30.09], [-8.11, -1.76, 6.53], [-2.7, -4.57, 6.84], [-8.1, -2.35, 8.87], [-9.9, -3.95, 9.17], [-8.1, -0.58, 11.89], [-2.7, -6.58, 12.19], [-8.1, -4.38, 14.26], [-9.91, -2.78, 14.55], [-8.1, -1.63, 17.15], [-2.7, -4.44, 17.45], [-8.1, -2.24, 19.52], [-9.91, -3.83, 19.81], [-8.1, -0.58, 22.41], [-2.7, -6.58, 22.71], [-8.1, -4.38, 24.78], [-9.91, -2.78, 25.07], [-8.13, -1.73, 27.65], [-2.68, -4.51, 28.18], [-7.91, -2.09, 30.33], [-9.04, -4.26, 30.23], [-6.53, -4.71, 43.87], [-3.43, 2.1, 43.62], [-8.32, -5.73, 42.05], [-6.41, -4.66, 41.75], [-6.1, -6.17, 40.13], [-8.29, -5.71, 39.84], [-4.36, 1.6, 38.26], [-6.05, -6.14, 37.94], [-7.26, -5.13, 36.38], [-4.32, 1.62, 36.04], [-5.02, -5.56, 34.47], [-7.2, -5.11, 34.13], [-6.89, -6.63, 32.65], [-4.0, 0.11, 32.17], [-3.95, -1.56, 43.87], [-4.46, -3.57, 43.62], [-5.75, -2.58, 42.05], [-3.84, -1.51, 41.75], [-3.52, -3.02, 40.13], [-5.71, -2.56, 39.84], [-5.39, -4.07, 38.26], [-3.48, -2.99, 37.94], [-4.69, -1.98, 36.38], [-5.35, -4.05, 36.04], [-2.45, -2.4, 34.46], [-4.65, -1.95, 34.13], [-4.29, -3.5, 32.69], [-4.99, -5.55, 32.18], [-8.07, -2.19, 43.87], [-8.58, -4.2, 43.62], [-9.87, -3.21, 42.05], [-7.96, -2.14, 41.75], [-7.64, -3.65, 40.13], [-9.83, -3.19, 39.84], [-9.51, -4.7, 38.26], [-7.59, -3.62, 37.94], [-8.8, -2.61, 36.38], [-9.46, -4.68, 36.05], [-6.55, -3.03, 34.47], [-8.75, -2.58, 34.15], [-8.38, -4.08, 32.68], [-5.49, 2.69, 32.31], [-5.5, 0.96, 43.87], [-6.01, -1.05, 43.62], [-7.3, -0.06, 42.05], [-5.38, 1.01, 41.75], [-5.07, -0.5, 40.13], [-7.26, -0.04, 39.84], [-6.94, -1.55, 38.26], [-5.02, -0.47, 37.94], [-6.24, 0.54, 36.38], [-6.89, -1.53, 36.05], [-3.99, 0.11, 34.46], [-6.21, 0.56, 34.14], [-5.87, -0.91, 32.68], [-6.48, -2.96, 32.18], [-4.98, -7.23, 43.87], [-1.89, -0.42, 43.62], [-3.18, 0.57, 42.05], [-4.87, -7.17, 41.75], [-0.95, 0.13, 40.13], [-3.14, 0.59, 39.84], [-2.82, -0.92, 38.26], [-0.91, 0.16, 37.94], [-2.12, 1.17, 36.37], [-2.78, -0.9, 36.04], [-3.47, -8.07, 34.49], [-2.1, 1.18, 34.12], [-1.7, -0.3, 32.64], [-2.41, -2.38, 32.2], [-2.41, -4.08, 43.87], [-2.92, -6.09, 43.62], [-4.21, -5.1, 42.05], [-2.3, -4.03, 41.75], [-9.18, -1.13, 40.13], [-4.17, -5.08, 39.84], [-3.85, -6.59, 38.26], [-9.14, -1.1, 37.94], [-3.15, -4.5, 36.38], [-3.81, -6.57, 36.04], [-8.11, -0.51, 34.48], [-3.11, -4.49, 34.14], [-2.76, -6.0, 32.67], [-3.42, -8.06, 32.28], [-7.04, 3.48, 43.87], [-7.55, 1.47, 43.62], [-1.63, -1.95, 42.05], [-6.93, 3.53, 41.75], [-6.61, 2.02, 40.13], [-1.6, -1.93, 39.84], [-8.48, 0.97, 38.26], [-6.57, 2.05, 37.94], [-0.58, -1.35, 36.38], [-8.44, 0.99, 36.05], [-5.52, 2.63, 34.49], [-7.74, 3.08, 34.13], [-7.39, 1.58, 32.64], [-8.11, -0.49, 32.22]], "relaxed_positions_A": [[-4.5, -1.76, 6.53], [-6.3, -0.16, 6.84], [-4.5, -2.35, 8.87], [-6.3, -3.95, 9.17], [-4.5, -0.58, 11.89], [-6.3, -2.17, 12.19], [-4.5, -4.38, 14.26], [-6.3, -2.78, 14.55], [-4.5, -1.63, 17.15], [-6.3, -0.03, 17.45], [-4.5, -2.24, 19.52], [-6.3, -3.83, 19.81], [-4.5, -0.58, 22.41], [-6.3, -2.17, 22.71], [-4.5, -4.38, 24.78], [-6.3, -2.78, 25.07], [-4.17, -1.73, 27.92], [-6.27, -0.54, 27.8], [-4.45, -1.95, 30.39], [-6.75, -4.87, 30.25], [-4.5, 2.65, 6.53], [-9.9, -4.57, 6.84], [-4.5, 2.06, 8.87], [-6.3, 0.46, 9.17], [-8.1, -4.99, 11.89], [-6.3, 2.24, 12.19], [-4.5, 0.03, 14.26], [-6.3, 1.63, 14.55], [-8.1, -6.03, 17.15], [-9.91, -4.44, 17.45], [-4.5, 2.17, 19.52], [-6.3, 0.58, 19.81], [-8.1, -4.99, 22.41], [-6.3, 2.24, 22.71], [-4.5, 0.03, 24.78], [-6.3, 1.63, 25.07], [-8.0, -6.02, 27.05], [-9.86, -4.79, 27.98], [-5.18, 1.47, 30.3], [-7.16, 0.57, 29.67], [-0.9, -1.76, 6.53], [-2.7, -0.16, 6.84], [-8.1, 2.06, 8.87], [-2.7, -3.95, 9.17], [-0.9, -0.58, 11.89], [-2.7, -2.17, 12.19], [-8.1, 0.03, 14.26], [-2.7, -2.78, 14.55], [-0.9, -1.63, 17.15], [-2.7, -0.03, 17.45], [-8.1, 2.17, 19.52], [-2.7, -3.83, 19.81], [-0.9, -0.58, 22.41], [-2.7, -2.17, 22.71], [-8.1, 0.03, 24.78], [-2.7, -2.78, 25.07], [-0.86, -2.17, 27.97], [-3.01, 0.38, 27.83], [-1.27, -1.43, 30.13], [-3.32, -4.16, 30.53], [-4.5, -6.17, 6.53], [-6.3, -4.57, 6.84], [-4.5, -6.76, 8.87], [-2.7, 0.46, 9.17], [-4.5, -4.99, 11.89], [-6.3, -6.58, 12.19], [-0.9, 0.03, 14.26], [-2.7, 1.63, 14.55], [-4.5, -6.03, 17.15], [-6.3, -4.44, 17.45], [-4.5, -6.64, 19.52], [-2.7, 0.58, 19.81], [-4.5, -4.99, 22.41], [-6.3, -6.58, 22.71], [-0.9, 0.03, 24.78], [-2.7, 1.63, 25.07], [-4.35, -6.2, 27.61], [-6.15, -4.62, 28.0], [-4.45, -6.92, 30.21], [-2.56, 0.42, 30.02], [-8.11, -1.76, 6.53], [-2.7, -4.57, 6.84], [-8.1, -2.35, 8.87], [-9.9, -3.95, 9.17], [-8.1, -0.58, 11.89], [-2.7, -6.58, 12.19], [-8.1, -4.38, 14.26], [-9.91, -2.78, 14.55], [-8.1, -1.63, 17.15], [-2.7, -4.44, 17.45], [-8.1, -2.24, 19.52], [-9.91, -3.83, 19.81], [-8.1, -0.58, 22.41], [-2.7, -6.58, 22.71], [-8.1, -4.38, 24.78], [-9.91, -2.78, 25.07], [-8.09, -1.99, 27.83], [-2.65, -4.66, 28.19], [-8.03, -2.11, 30.33], [-9.17, -4.34, 30.14], [-6.54, -4.6, 43.88], [-3.45, 2.2, 43.62], [-8.34, -5.63, 42.05], [-6.43, -4.55, 41.75], [-6.11, -6.06, 40.14], [-8.3, -5.61, 39.85], [-4.38, 1.7, 38.27], [-6.07, -6.04, 37.95], [-7.29, -5.04, 36.36], [-4.35, 1.71, 36.05], [-5.05, -5.47, 34.45], [-7.24, -5.01, 34.14], [-6.94, -6.54, 32.65], [-4.04, 0.21, 32.19], [-3.97, -1.45, 43.88], [-4.48, -3.47, 43.62], [-5.77, -2.48, 42.05], [-3.85, -1.4, 41.75], [-3.54, -2.91, 40.14], [-5.73, -2.46, 39.85], [-5.41, -3.97, 38.27], [-3.49, -2.89, 37.95], [-4.72, -1.89, 36.36], [-5.37, -3.96, 36.05], [-2.48, -2.32, 34.45], [-4.69, -1.86, 34.14], [-4.33, -3.41, 32.7], [-5.04, -5.46, 32.19], [-8.08, -2.08, 43.88], [-8.59, -4.1, 43.62], [-9.88, -3.11, 42.05], [-7.97, -2.03, 41.75], [-7.65, -3.54, 40.14], [-9.85, -3.09, 39.85], [-9.52, -4.6, 38.27], [-7.61, -3.52, 37.95], [-8.83, -2.51, 36.36], [-9.49, -4.58, 36.05], [-6.58, -2.94, 34.45], [-8.79, -2.49, 34.13], [-8.43, -3.99, 32.68], [-5.56, 2.76, 32.3], [-5.51, 1.07, 43.88], [-6.02, -0.95, 43.62], [-7.31, 0.04, 42.05], [-5.4, 1.12, 41.75], [-5.08, -0.39, 40.14], [-7.27, 0.06, 39.85], [-6.95, -1.45, 38.27], [-5.04, -0.37, 37.95], [-6.26, 0.63, 36.36], [-6.92, -1.44, 36.05], [-4.03, 0.2, 34.45], [-6.24, 0.65, 34.15], [-5.9, -0.83, 32.66], [-6.54, -2.88, 32.19], [-5.0, -7.12, 43.88], [-1.9, -0.32, 43.62], [-3.19, 0.67, 42.05], [-4.88, -7.07, 41.75], [-0.96, 0.24, 40.14], [-3.16, 0.69, 39.85], [-2.84, -0.82, 38.27], [-0.92, 0.26, 37.95], [-2.15, 1.26, 36.36], [-2.8, -0.81, 36.05], [-3.5, -7.98, 34.46], [-2.13, 1.28, 34.14], [-1.76, -0.2, 32.67], [-2.44, -2.29, 32.23], [-2.42, -3.97, 43.88], [-2.93, -5.99, 43.62], [-4.22, -5.0, 42.05], [-2.31, -3.92, 41.75], [-9.2, -1.02, 40.14], [-4.18, -4.98, 39.85], [-3.86, -6.49, 38.27], [-9.15, -1.0, 37.95], [-3.17, -4.41, 36.36], [-3.83, -6.48, 36.05], [-8.14, -0.43, 34.45], [-3.14, -4.4, 34.14], [-2.81, -5.9, 32.65], [-3.48, -7.97, 32.26], [-7.06, 3.58, 43.88], [-7.56, 1.57, 43.62], [-1.65, -1.85, 42.05], [-6.94, 3.64, 41.75], [-6.63, 2.12, 40.14], [-1.61, -1.83, 39.85], [-8.5, 1.07, 38.27], [-6.58, 2.15, 37.95], [-0.6, -1.25, 36.37], [-8.46, 1.08, 36.05], [-5.56, 2.72, 34.48], [-7.78, 3.18, 34.15], [-7.42, 1.67, 32.67], [-8.14, -0.38, 32.16]], "largest_force_eV_per_A": 0.065}, "notes_on_the_results": {"warnings": ["The Fermi level has reached r²SCAN's own conduction band, whose carriers hold it back, so the barriers are less sure. The edges are read just behind the relaxed atoms."]}, "run_times": ["structure search with the learned potential PET-MAD and D3 (198 atoms): 321 s on 16 vCPUs (Intel Xeon).", "r²SCAN+rVV10 potentials and edges of a bulk crystal in our DFT code (8 atoms): 6 s on 16 vCPUs (Intel Xeon).", "HSE06 band edges of a bulk crystal in our DFT code (8 atoms): 6 s on 16 vCPUs (AMD EPYC).", "r²SCAN+rVV10 relaxation of a slab in our DFT code, 3 runs (98 to 198 atoms): 93 to 1,119 s each on 16 vCPUs (AMD EPYC).", "r²SCAN+rVV10 single point of a slab in our DFT code (198 atoms): 345 s on 60 vCPUs (Intel Xeon).", "r²SCAN+rVV10 single point of a slab in our DFT code, 2 runs (98 to 100 atoms): 165 to 171 s each on 16 vCPUs (AMD EPYC)."]}